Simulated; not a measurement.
{"property": "nucleation of a metal on a surface: a small cluster, flat against heaped", "metal": "Zn", "atoms": 4, "substrate": "bare AlN(10-10)", "series": ["Zn clusters on bare AlN(10-10), by the number of atoms", "Clusters of 4 atoms on bare AlN(10-10), by the metal", "Clusters of 4 Zn atoms, by the substrate"], "slab": "The slab was cut from the bulk crystal, with 4 bilayers and a bare, relaxed back. The lowest 2 are held. Its cell has 96 atoms.", "method": "Plane-wave PAW DFT, with a dipole correction, a 2×2 k-mesh and 0.03 eV of Gaussian smearing, from which the energies are extrapolated to none. r²SCAN+rVV10 (cutoff 510 eV) chose the structures. PBEsol (510 eV) and rev-vdW-DF2 (510 eV) relaxed those again wherever they give a value, with no wider search. All are on r²SCAN+rVV10's lattice. HSE06+D3(BJ) (510 eV) gives single points on r²SCAN+rVV10's structures. In the DFT code each final energy had a search for lower electronic states with collinear spins, which doesn't try every magnetic order. There is no spin–orbit, zero-point or thermal term, and no vibrations were calculated. The free atom is in each method's lowest state, which needn't be the real atom's.", "search": "The learned potentials PET-MAD-S v1.6.0 and PET-OMat-S v1.0.0 (with D3) and a third one relaxed 450 random, grown and altered starts, and any that split or came within 4.3 Å of its periodic image was dropped. r²SCAN+rVV10 at 450 eV on a 1×1 k-mesh shifted off Γ began to relax 20 of their low structures, and went on with 8, of which 3 had the full settings. A potential also chose some of the relaxations' steps, but every structure here ends on DFT's own forces (at most 0.06 eV/Å, or 0.08 in the other relaxed methods).", "definitions": "A cluster is heaped if an atom sits on top of others, or stands over 1.2 Å above one and clearly further from the slab, so an upright one counts. Any other is called flat, and can be tilted, puckered or even three-dimensional. Either may be a saddle. One under which a bond of the slab has parted counts apart, as reacted. Reactions, alloying and defects weren't searched for. But for their difference, the energies are of the lower of flat and heaped, and a positive binding is a gain.", "known_errors": "This method missed our own marks against measurements. In r²SCAN+rVV10, dimers' binding on metals had a median error of 47% (0.09 eV; always guessing the measured median gives 34%), too strong in 6 of 14, with the right sign in 10 of 11 changes over 0.1 eV. Lone atoms' binding, nearly all on metals, had a median error of 26% (0.53 eV; always guessing the measured median gives 15%), too strong in 21 of 26, with the right sign in 48 of 62 changes over 0.1 eV. Whether the flat cluster of six is the lower gave the observed wetting in 50 of 59 pairs, and wrongly said 'wets' in 9 and 'does not wet' in 0, while guessing that metals alone are wetted gets 50. No nitride, silica or passivated face was among these. A search of twice the effort from another seed, on 25 random pairs of this sort, ended over 0.1 eV lower for 8 of 129 structures and as much higher for 1 (by at most 1.2 eV, or 11% of that one's binding against free atoms). It found 6 forms that the first hadn't, and missed 3. With a denser mesh (and a metal one layer thicker) or a wider sheet, the binding per atom of 12 clusters of four against free atoms moved by at most 0.09 eV (2%). Heaped less flat moved by at most 0.11 eV (10% of its mean size), but for one case whose new search missed the lowest heap, by 2.0 eV.", "energies_eV": {"heaped less flat, for the whole cluster (positive if flat is lower)": {"r²SCAN+rVV10": 0.45, "PBEsol": 0.32, "HSE06+D3(BJ)": 0.38}, "binding per atom, against lone adatoms": {"r²SCAN+rVV10": 0.09, "PBEsol": 0.11, "HSE06+D3(BJ)": 0.03}, "binding of the last atom, against a lone adatom": {"r²SCAN+rVV10": 0.22, "PBEsol": 0.27}, "energy per atom over the bulk metal": {"r²SCAN+rVV10": 0.52, "PBEsol": 0.51}, "binding per atom, against free atoms": {"r²SCAN+rVV10": 1.17, "PBEsol": 1.07, "HSE06+D3(BJ)": 1.07}, "binding against two clusters, of 2 and 2 atoms": {"r²SCAN+rVV10": 0.46, "PBEsol": 0.41, "HSE06+D3(BJ)": 0.25}}, "agreement_on_the_sign": {"heaped less flat, for the whole cluster (positive if flat is lower)": "all 3 methods agree", "binding per atom, against lone adatoms": "too close to tell, as a value is within 0.04 eV of zero"}, "changes_of_form": ["In rev-vdW-DF2 the flat cluster fell apart."], "structures_in_r²SCAN+rVV10": {"surface_cell_ang": [[10.56, 0.0], [-4.69, 8.77]], "flat": {"shape": "planar", "raised_atoms": 0, "distances_between_neighbours_ang": [2.42, 2.42, 2.43, 2.59], "each_atom's_nearest_in_the_slab_ang": ["N 1.99", "N 2.25, N 2.27", "N 1.99", "Al 2.75, Al 2.75"], "heights_over_the_clean_slab's_highest_atom_but_H_ang": [1.76, 1.66, 1.76, 2.33], "largest_move_of_a_slab_atom_but_H_ang": 0.26, "bader_charge_e": 0.45, "atoms'_Hirshfeld_moments_muB": [0.1, 0.1, 0.1, 0.1], "moment_of_the_cell_muB": 0.0, "highest_filled_and_lowest_empty_level_on_the_mesh_from_the_vacuum_eV": [-4.29, -3.66], "binding_within_the_cluster_lifted_off_and_frozen_eV": 0.49, "binding_of_that_frozen_cluster_to_the_slab_eV": 4.18, "distance_to_its_periodic_image_ang": 5.8, "atoms_from_its_middle_ang": ["Zn 1.88 -0.77 -0.12", "Zn -1.28 2.41 -0.22", "Zn -0.41 -1.99 -0.12", "Zn -0.19 0.35 0.46"], "nearest_slab_atoms_ang": ["N 2.54 -1.51 -1.85", "N -0.17 -2.96 -1.85", "N 0.11 2.93 -1.91", "N -2.50 1.53 -1.91", "Al -1.46 2.72 -2.84", "Al 0.99 1.31 -1.83", "Al -1.65 -0.09 -1.83", "Al 0.89 -1.67 -2.75", "Al -1.86 -3.14 -2.65", "Al 3.64 -0.20 -2.65", "N 0.00 -0.01 -2.77", "Al 3.37 -3.14 -1.93", "Al 0.73 -4.55 -1.94"]}, "heaped": {"shape": "three-dimensional", "raised_atoms": 1, "distances_between_neighbours_ang": [2.33, 2.52, 2.67, 2.67, 2.67, 2.68], "each_atom's_nearest_in_the_slab_ang": ["N 2.06", "N 2.06", "Al 4.55", "Al 2.77, Al 2.77"], "heights_over_the_clean_slab's_highest_atom_but_H_ang": [1.8, 1.8, 4.06, 2.37], "largest_move_of_a_slab_atom_but_H_ang": 0.24, "bader_charge_e": 0.08, "atoms'_Hirshfeld_moments_muB": [0.0, 0.0, 0.0, 0.0], "moment_of_the_cell_muB": 0.0, "highest_filled_and_lowest_empty_level_on_the_mesh_from_the_vacuum_eV": [-4.84, -3.24], "binding_within_the_cluster_lifted_off_and_frozen_eV": 1.28, "binding_of_that_frozen_cluster_to_the_slab_eV": 2.94, "distance_to_its_periodic_image_ang": 7.8, "atoms_from_its_middle_ang": ["Zn -0.76 -1.25 -0.71", "Zn 1.46 -0.06 -0.71", "Zn 0.03 -0.05 1.55", "Zn -0.73 1.36 -0.14"], "nearest_slab_atoms_ang": ["N -0.53 -2.29 -2.47", "N 2.20 -0.84 -2.47", "Al -2.01 0.58 -2.47", "Al 0.63 2.00 -2.47", "Al 0.53 -1.00 -3.35", "Al 3.29 0.46 -3.28", "Al -2.22 -2.48 -3.28", "N -0.35 0.66 -3.39", "N -2.90 2.15 -2.53", "N -0.17 3.61 -2.53"]}}, "states_in_HSE06+D3(BJ)": {"flat": {"moment_of_the_cell_muB": 0.0, "highest_filled_and_lowest_empty_level_on_the_mesh_from_the_vacuum_eV": [-4.21, -3.4]}, "heaped": {"moment_of_the_cell_muB": 0.0, "highest_filled_and_lowest_empty_level_on_the_mesh_from_the_vacuum_eV": [-4.88, -2.89]}, "clean slab": {"band_edges_from_the_vacuum_on_a_2x2_mesh_through_Gamma_eV": [-6.3, -2.43]}, "D3's_part_of_heaped_less_flat_which_can_jump_with_coordination_eV": 0.23}, "lone_adatom": {"binding_against_the_free_atom_eV": {"r²SCAN+rVV10": 1.08, "PBEsol": 0.97, "rev-vdW-DF2": 0.75, "HSE06+D3(BJ)": 1.04}, "in_r²SCAN+rVV10": {"each_atom's_nearest_in_the_slab_ang": ["N 2.07"], "heights_over_the_clean_slab's_highest_atom_but_H_ang": [1.65], "largest_move_of_a_slab_atom_but_H_ang": 0.24, "bader_charge_e": -0.03, "atoms'_Hirshfeld_moments_muB": [0.0], "moment_of_the_cell_muB": 0.0, "highest_filled_and_lowest_empty_level_on_the_mesh_from_the_vacuum_eV": [-5.11, -2.68]}}, "free_atom's_unpaired_electrons": {"r²SCAN+rVV10": 0.0, "PBEsol": 0.0, "rev-vdW-DF2": 0.0, "HSE06+D3(BJ)": 0.0}, "bulk_metal_cohesive_energy_eV": {"r²SCAN+rVV10": 1.69, "PBEsol": 1.58, "rev-vdW-DF2": 1.1}, "clean_slab_in_r²SCAN+rVV10": {"band_edges_from_the_vacuum_on_a_2x2_mesh_through_Gamma_eV": [-5.83, -2.68]}, "other_runs": "Those of the lone adatom, the clean slab and the other references are in this pair's record of two atoms, and each smaller cluster's in its own.", "run_times": ["relaxations with a learned potential, and not DFT, 5 runs (100 atoms): 1 to 17 s each on one shared H100.", "search for a cluster's structures on the learned potential PET-MAD-S v1.6.0 (100 atoms): 455 s on 8 vCPUs (AMD EPYC).", "search for a cluster's structures on the learned potential PET-OMat-S v1.0.0 (100 atoms): 293 s on 8 vCPUs (Intel Xeon).", "r²SCAN+rVV10 points of a first look at a cluster, in the DFT code, 12 runs (100 atoms): 61 to 123 s each on 8 vCPUs (AMD EPYC, AMD EPYC 9755, Intel Xeon).", "r²SCAN+rVV10 points of a first look at a cluster (first steps chosen on PET-MAD-S v1.6.0, corrected to them), in the DFT code, 5 runs (100 atoms): 77 to 383 s each on 8 vCPUs (AMD EPYC 9755, Intel Xeon).", "r²SCAN+rVV10 points of a first look at a cluster (first steps chosen on PET-OMat-S v1.0.0, corrected to them), in the DFT code, 3 runs (100 atoms): 85 to 134 s each on 8 vCPUs (AMD EPYC, Intel Xeon).", "r²SCAN+rVV10 points that relax a cluster (first steps chosen on PET-OMat-S v1.0.0, corrected to them), in the DFT code, 2 runs (100 atoms): 77 to 150 s each on 8 vCPUs (AMD EPYC, Intel Xeon).", "r²SCAN+rVV10 points that relax a cluster (first steps chosen on PET-MAD-S v1.6.0, corrected to them), in the DFT code, 2 runs (100 atoms): 56 to 295 s each on 8 vCPUs (AMD EPYC, Intel Xeon).", "r²SCAN+rVV10 points that relax a cluster, in the DFT code, 4 runs (100 atoms): 26 to 188 s each on 8 vCPUs (AMD EPYC, Intel Xeon).", "r²SCAN+rVV10 points that relax a cluster, with the search for lower states (first steps chosen on PET-OMat-S v1.0.0, corrected to them), in the DFT code (100 atoms): 1,179 s on 16 vCPUs (Intel Xeon).", "r²SCAN+rVV10 points that relax a cluster, with the search for lower states, in the DFT code (100 atoms): 397 s on 16 vCPUs (Intel Xeon).", "r²SCAN+rVV10 points that relax a cluster, with the search for lower states (first steps chosen on PET-MAD-S v1.6.0, corrected to them), in the DFT code (100 atoms): 469 s on 16 vCPUs (Intel Xeon).", "PBEsol points that relax a cluster, with the search for lower states (first steps chosen on PET-OMat-S v1.0.0, corrected to them), in the DFT code (100 atoms): 295 s on 16 vCPUs (Intel Xeon).", "rev-vdW-DF2 points that relax a cluster, with the search for lower states (first steps chosen on PET-OMat-S v1.0.0, corrected to them), in the DFT code (100 atoms): 368 s on 16 vCPUs (AMD EPYC).", "HSE06+D3(BJ) single point of a cluster on its slab, with the search for lower states, in the DFT code, 2 runs (100 atoms): 278 to 491 s each on 32 vCPUs (AMD EPYC, Intel Xeon).", "r²SCAN+rVV10 single points of a cluster lifted off its slab, with the search for lower states, in the DFT code, 2 runs (4 atoms): 36 to 78 s each on 8 vCPUs (AMD EPYC 9755, Intel Xeon).", "PBEsol points that relax a cluster, with the search for lower states (first steps chosen on PET-MAD-S v1.6.0, corrected to them), in the DFT code (100 atoms): 177 s on 16 vCPUs (Intel Xeon).", "rev-vdW-DF2 points that relax a cluster, with the search for lower states (first steps chosen on PET-MAD-S v1.6.0, corrected to them), in the DFT code (100 atoms): 170 s on 16 vCPUs (Intel Xeon)."]}